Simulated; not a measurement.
{"material": "F-43m AlAs(110) on I-4 ZnAl₂Te₄(100)", "family": "junctions of semiconductors and insulators", "design": {"substrate": "ZnAl2Te4", "film": "AlAs", "fit": 1}, "method": "One abrupt interface between two stoichiometric slabs in vacuum, at 0 K, with the film strained to the substrate. Indices are on the axes of each space group's standard setting. Each crystal was relaxed beforehand in r²SCAN+rVV10 in VASP. The learned potential PET-MAD ranked its faces and endings, and with D3 chose the arrangement, and but for magnetic metals and some other magnets set the film's thinning and inner displacements and each slab's far face, which DFT holds as they are. r²SCAN+rVV10 in our DFT code (PAW, 480 eV, dipole correction) relaxed up to 6 Å on each side of the interface, and the same atoms of each slab alone, for up to three pairs of endings. The values are those of the pair with the highest work of separation less the cost of its two cuts, which is the potential's less what the bare slabs gain in DFT. Band edges are those of the unstrained bulk crystals in HSE06, plus any spin–orbit shift from r²SCAN in VASP, lined up by the atoms' potentials in each slab's middle, and followed to the interface along any field there.", "check_against_measurements": {"summary": "The valence offsets were compared with published measurements on 103 pairs, whatever face was measured, and the conduction offsets on 40, many of them derived from measured gaps. They were 0.91 and 0.93 eV off (root mean square). Half of the valence offsets were within 0.38 eV, but 19 missed by over 1 eV, and the worst by 3.9 eV. Sorted afterwards, those with a face that is said to be made neutral by a partly filled plane, or with a warning of a field, did no better than predicting no change, and those with a gap of over 6 eV were about 1.2 eV off. The work and the dipole are unchecked. About a fifth of the library was added after this comparison: most of its magnets, ordered alloys and semimetals, every crystal of over 24 atoms, and those with Pr, Nd or a noble gas.", "properties": {"valence offset": {"bar": "missed, with a mean error in a change of 0.92 eV, against a bar of 0.35 and 1.76 for predicting no change", "least_change_taken_as_resolved": "0.95 eV"}, "conduction offset": {"bar": "missed, with a mean error in a change of 0.70 eV, against a bar of 0.35 and 1.42 for predicting no change", "least_change_taken_as_resolved": "0.95 eV"}}}, "known_limit": "Our DFT code often warns that a k-mesh, which is shifted off Γ, lacks the crystal's symmetry. For 107 bulk crystals with that warning, the HSE06 gaps were within 0.1 eV of VASP's. Its effect on the slabs is untested.", "warnings": ["Nothing tests how far the two crystals would react in time, or whether this interface could be grown. Other faces, endings or oxygen contents can give very different values."], "caution": "Some of these results are doubtful; see the notes after them.", "substrate": {"formula": "ZnAl2Te4", "space_group": "I-4", "lattice_lengths_A": [6.006, 6.006, 11.836], "face": "(100)", "cells_in_the_ending": 1, "outer_planes_before_relaxing": "Te₂, ZnAl₂ at 1.6 Å (the cut goes through a plane of Te₄, and leaves it partly filled, with Te₂)", "on_the_relaxed_bare_face": "each element's outermost atom lies at a depth of 0.0 Å for Te, 1.5 Å for Al and 2.0 Å for Zn", "hse06_gap_eV": 2.2, "r2scan_rvv10_gap_without_spin_orbit_coupling_eV": 2.06, "spin_orbit_coupling_included": true, "bare_ionisation_energy_eV": 6.1, "bare_electron_affinity_eV": 3.9}, "film": {"formula": "AlAs", "space_group": "F-43m", "lattice_lengths_A": [5.667, 5.667, 5.667], "face": "(110)", "cells_in_the_ending": 1, "outer_planes_before_relaxing": "AlAs, AlAs at 2.0 Å", "on_the_relaxed_bare_face": "each element's outermost atom lies at a depth of 0.0 Å for As and 0.7 Å for Al", "note": "The lattice lengths are the unstrained crystal's, and the bare levels the strained film's.", "hse06_gap_eV": 1.98, "r2scan_rvv10_gap_without_spin_orbit_coupling_eV": 1.76, "spin_orbit_coupling_included": true, "bare_ionisation_energy_eV": 5.84, "bare_electron_affinity_eV": 3.86}, "fit": "6 cells of AlAs(110) on 2 of ZnAl₂Te₄(100), with [001] along [001], in 142.2 Å² and 192 atoms; the film is strained by +4.4% and −0.1% in the plane and −1.5% along its normal", "values": {"valence_offset_eV": -0.07, "conduction_offset_eV": -0.28, "work_of_separation_J_per_m2": 0.28, "shortest_distance_across_A": 2.59, "interface_dipole_eV": -0.32, "alignment": "between types I and II, as the two valence edges are nearly level"}, "standard_errors": {}, "definitions": {"valence_offset_eV": "The film's valence edge less the substrate's.", "conduction_offset_eV": "The film's conduction edge less the substrate's.", "work_of_separation_J_per_m2": "The energy to part the interface into two relaxed slabs, with the film still strained.", "shortest_distance_across_A": "The shortest distance between an atom of the substrate and one of the film.", "interface_dipole_eV": "How far joining raises the film's levels against the substrate's, from where a common vacuum level puts them."}, "search": ["the learned potential PET-MAD, with D3's dispersion, relaxed 32 placings, and has a work of separation of 0.23 J/m² for this one", "ZnAl₂Te₄ ends, before relaxing and in one cell of its face, in Te₂, ZnAl₂ at 1.6 Å (the cut goes through a plane of Te₄, and leaves it partly filled, with Te₂)", "AlAs ends, before relaxing and in one cell of its face, in AlAs, AlAs at 2.0 Å"], "other_endings": [], "bonding": "shortest distance across 2.59 Å (As–Te, the film's atom first); contacts within 1.17 times their covalent radii and 0.7 Å of both atoms' shortest: As–Te 1.4 per nm² at 2.59–2.62 Å, Al–Te 2.1 per nm² at 2.64–2.94 Å, Al–Al 1.4 per nm² at 2.64–2.70 Å, As–Zn 0.7 per nm² at 2.68 Å", "structure": {"cell_A": [[0.0, 11.836, 0.0], [-12.012, 0.0, 0.0], [0.0, 0.0, 50.4]], "symbols": "Te Te Zn Al Al Te Te Te Te Zn Al Al Te Te Te Te Zn Al Al Te Te Te Te Zn Al Al Te Te Te Te Zn Al Al Te Te Te Te Zn Al Al Te Te Te Te Zn Al Al Te Te Te Te Zn Al Al Te Te Te Te Zn Al Al Te Te Te Te Zn Al Al Te Te Te Te Zn Al Al Te Te Te Te Zn Al Al Te Te Al As Al As Al As Al As Al As Al As Al As Al As Al As Al As Al As Al As Al As Al As Al As Al As Al As Al As Al As Al As Al As Al As Al As Al As Al As Al As Al As Al As Al As Al As Al As Al As Al As Al As Al As Al As Al As Al As Al As Al As Al As Al As Al As Al As Al As Al As Al As Al As Al As Al As Al As Al As Al As Al As", "substrate_atoms": 84, "positions_from_the_learned_potential_A": [[-1.45, 7.34, 7.37], [-4.56, 10.41, 7.45], [-2.6, 6.43, 9.39], [-3.41, 11.36, 9.46], [-6.04, 8.82, 8.87], [-4.58, 1.6, 10.47], [-1.42, 4.35, 10.5], [-1.49, 10.21, 10.69], [-4.52, 7.56, 10.7], [-6.01, 0.03, 12.11], [-6.0, 5.9, 12.1], [-2.99, 2.97, 12.1], [-1.57, 7.49, 13.51], [-4.42, 10.27, 13.53], [-4.59, 4.35, 13.67], [-1.43, 1.57, 13.69], [-3.0, 5.92, 15.1], [-3.0, 0.0, 15.1], [-6.01, 8.88, 15.1], [-4.57, 1.57, 16.51], [-1.41, 4.35, 16.53], [-1.59, 10.27, 16.67], [-4.44, 7.49, 16.69], [-6.01, 0.0, 18.1], [-6.01, 5.92, 18.1], [-3.0, 2.96, 18.1], [-1.57, 7.49, 19.52], [-4.42, 10.27, 19.54], [-4.59, 4.35, 19.67], [-1.43, 1.57, 19.69], [-3.08, 5.97, 21.09], [-2.96, 11.76, 21.06], [-5.95, 8.8, 21.12], [-4.5, 1.52, 22.42], [-1.34, 4.52, 22.41], [-1.59, 10.26, 22.74], [-4.38, 7.51, 22.79], [-6.37, 0.25, 23.73], [-5.86, 6.06, 24.58], [-2.7, 2.82, 23.82], [-4.56, 3.73, 25.32], [-0.92, 1.89, 25.43], [-7.46, 7.34, 7.37], [-10.57, 10.41, 7.45], [-8.61, 6.43, 9.39], [-9.42, 11.36, 9.46], [-0.04, 8.82, 8.87], [-10.58, 1.6, 10.47], [-7.42, 4.35, 10.5], [-7.5, 10.21, 10.69], [-10.53, 7.56, 10.7], [-0.0, 0.03, 12.11], [-12.01, 5.9, 12.1], [-9.0, 2.97, 12.1], [-7.58, 7.49, 13.51], [-10.42, 10.27, 13.53], [-10.6, 4.35, 13.67], [-7.44, 1.57, 13.69], [-9.01, 5.92, 15.1], [-9.01, 0.0, 15.1], [0.0, 8.88, 15.1], [-10.58, 1.57, 16.51], [-7.42, 4.35, 16.53], [-7.6, 10.27, 16.67], [-10.44, 7.49, 16.69], [0.0, 0.0, 18.1], [0.0, 5.92, 18.1], [-9.01, 2.96, 18.1], [-7.58, 7.49, 19.52], [-10.42, 10.27, 19.54], [-10.6, 4.35, 19.67], [-7.44, 1.57, 19.69], [-9.12, 6.04, 21.2], [-8.93, 11.75, 21.05], [-0.03, 8.91, 21.09], [-10.44, 1.61, 22.33], [-7.35, 4.71, 22.7], [-7.63, 10.12, 22.67], [-10.64, 7.6, 22.83], [-0.01, 0.17, 23.78], [-0.49, 6.21, 24.27], [-8.91, 3.04, 23.93], [-10.34, 4.9, 25.17], [-7.7, 1.47, 25.55], [-9.38, 5.72, 42.37], [-11.38, 10.46, 43.03], [-11.38, 9.12, 40.97], [-9.37, 7.65, 40.89], [-9.37, 6.14, 38.91], [-11.38, 10.58, 38.93], [-11.38, 9.11, 36.95], [-9.38, 7.64, 36.95], [-9.38, 6.15, 34.97], [-11.38, 10.6, 34.97], [-11.38, 9.11, 33.0], [-9.38, 7.64, 33.0], [-9.39, 6.15, 31.05], [-11.4, 10.57, 30.99], [-11.4, 9.22, 28.87], [-9.39, 7.8, 29.18], [-9.26, 5.93, 27.72], [-11.34, 10.54, 26.78], [-9.38, 11.64, 42.37], [-11.38, 4.54, 43.03], [-11.38, 3.2, 40.97], [-9.37, 1.74, 40.89], [-9.37, 0.22, 38.91], [-11.38, 4.66, 38.93], [-11.38, 3.19, 36.95], [-9.38, 1.72, 36.95], [-9.38, 0.23, 34.97], [-11.38, 4.68, 34.97], [-11.38, 3.19, 33.0], [-9.38, 1.72, 33.0], [-9.39, 0.19, 31.06], [-11.39, 4.66, 30.99], [-11.36, 2.93, 29.17], [-9.31, 1.61, 29.05], [-9.22, 11.71, 27.23], [-11.4, 4.76, 27.55], [-1.37, 5.72, 42.37], [-3.37, 10.46, 43.03], [-3.37, 9.12, 40.97], [-1.37, 7.65, 40.89], [-1.36, 6.14, 38.91], [-3.37, 10.58, 38.93], [-3.37, 9.11, 36.95], [-1.37, 7.64, 36.95], [-1.37, 6.15, 34.97], [-3.37, 10.6, 34.97], [-3.37, 9.11, 33.0], [-1.37, 7.64, 33.0], [-1.36, 6.19, 30.95], [-3.37, 10.56, 31.01], [-3.35, 9.19, 28.92], [-1.37, 7.68, 28.9], [-1.32, 6.24, 26.85], [-3.36, 10.47, 26.82], [-1.37, 11.64, 42.37], [-3.37, 4.54, 43.03], [-3.37, 3.2, 40.97], [-1.37, 1.74, 40.89], [-1.36, 0.22, 38.91], [-3.37, 4.66, 38.93], [-3.37, 3.19, 36.95], [-1.37, 1.72, 36.95], [-1.37, 0.23, 34.97], [-3.37, 4.68, 34.97], [-3.37, 3.19, 33.0], [-1.37, 1.72, 33.0], [-1.38, 0.18, 31.09], [-3.35, 4.69, 31.03], [-3.36, 3.15, 29.09], [-1.41, 1.64, 29.12], [-1.38, 0.0, 27.25], [-3.45, 4.94, 27.31], [-5.37, 5.72, 42.37], [-7.38, 10.46, 43.03], [-7.37, 9.12, 40.97], [-5.37, 7.65, 40.89], [-5.37, 6.14, 38.91], [-7.37, 10.58, 38.93], [-7.37, 9.11, 36.95], [-5.37, 7.64, 36.95], [-5.37, 6.15, 34.97], [-7.37, 10.6, 34.97], [-7.37, 9.11, 33.0], [-5.37, 7.64, 33.0], [-5.36, 6.15, 31.03], [-7.36, 10.64, 31.09], [-7.33, 9.15, 29.14], [-5.35, 7.73, 29.14], [-5.61, 6.3, 27.2], [-7.3, 10.23, 27.01], [-5.37, 11.64, 42.37], [-7.38, 4.54, 43.03], [-7.37, 3.2, 40.97], [-5.37, 1.74, 40.89], [-5.37, 0.22, 38.91], [-7.37, 4.66, 38.93], [-7.37, 3.19, 36.95], [-5.37, 1.72, 36.95], [-5.37, 0.23, 34.97], [-7.37, 4.68, 34.97], [-7.37, 3.19, 33.0], [-5.37, 1.72, 33.0], [-5.34, 0.23, 31.06], [-7.37, 4.68, 31.05], [-7.36, 3.16, 29.1], [-5.36, 1.69, 29.04], [-5.36, 11.58, 27.54], [-7.38, 4.62, 27.17]], "relaxed_positions_A": [[-1.45, 7.34, 7.37], [-4.56, 10.41, 7.45], [-2.6, 6.43, 9.39], [-3.41, 11.36, 9.46], [-6.04, 8.82, 8.87], [-4.58, 1.6, 10.47], [-1.42, 4.35, 10.5], [-1.49, 10.21, 10.69], [-4.52, 7.56, 10.7], [-6.01, 0.03, 12.11], [-6.0, 5.9, 12.1], [-2.99, 2.97, 12.1], [-1.57, 7.49, 13.51], [-4.42, 10.27, 13.53], [-4.59, 4.35, 13.67], [-1.43, 1.57, 13.69], [-3.0, 5.92, 15.1], [-3.0, 0.0, 15.1], [-6.01, 8.88, 15.1], [-4.57, 1.57, 16.51], [-1.41, 4.35, 16.53], [-1.59, 10.27, 16.67], [-4.44, 7.49, 16.69], [-6.01, 0.0, 18.1], [-6.01, 5.92, 18.1], [-3.0, 2.96, 18.1], [-1.57, 7.49, 19.52], [-4.42, 10.27, 19.54], [-4.59, 4.35, 19.67], [-1.43, 1.57, 19.69], [-3.07, 5.97, 21.09], [-2.93, 11.74, 21.09], [-5.94, 8.8, 21.12], [-4.5, 1.5, 22.41], [-1.33, 4.51, 22.38], [-1.57, 10.25, 22.78], [-4.38, 7.5, 22.78], [-6.35, 0.22, 23.73], [-5.86, 6.04, 24.54], [-2.69, 2.83, 23.8], [-4.56, 3.7, 25.32], [-0.92, 1.92, 25.4], [-7.46, 7.34, 7.37], [-10.57, 10.41, 7.45], [-8.61, 6.43, 9.39], [-9.42, 11.36, 9.46], [-0.04, 8.82, 8.87], [-10.58, 1.6, 10.47], [-7.42, 4.35, 10.5], [-7.5, 10.21, 10.69], [-10.53, 7.56, 10.7], [-0.0, 0.03, 12.11], [-12.01, 5.9, 12.1], [-9.0, 2.97, 12.1], [-7.58, 7.49, 13.51], [-10.42, 10.27, 13.53], [-10.6, 4.35, 13.67], [-7.44, 1.57, 13.69], [-9.01, 5.92, 15.1], [-9.01, 0.0, 15.1], [0.0, 8.88, 15.1], [-10.58, 1.57, 16.51], [-7.42, 4.35, 16.53], [-7.6, 10.27, 16.67], [-10.44, 7.49, 16.69], [0.0, 0.0, 18.1], [0.0, 5.92, 18.1], [-9.01, 2.96, 18.1], [-7.58, 7.49, 19.52], [-10.42, 10.27, 19.54], [-10.6, 4.35, 19.67], [-7.44, 1.57, 19.69], [-9.12, 6.03, 21.19], [-8.95, 11.77, 21.07], [-0.04, 8.93, 21.11], [-10.53, 1.4, 22.51], [-7.36, 4.67, 22.66], [-7.63, 10.1, 22.67], [-10.63, 7.6, 22.81], [0.18, -0.21, 24.3], [-0.48, 6.21, 24.25], [-8.94, 2.99, 23.87], [-10.33, 4.89, 25.15], [-7.66, 1.52, 25.53], [-9.39, 5.74, 42.36], [-11.39, 10.48, 43.03], [-11.38, 9.14, 40.97], [-9.38, 7.67, 40.88], [-9.38, 6.16, 38.9], [-11.38, 10.6, 38.93], [-11.39, 9.13, 36.94], [-9.38, 7.66, 36.94], [-9.38, 6.17, 34.97], [-11.39, 10.62, 34.97], [-11.39, 9.13, 32.99], [-9.38, 7.66, 32.99], [-9.4, 6.17, 31.04], [-11.4, 10.58, 30.94], [-11.41, 9.2, 28.82], [-9.39, 7.81, 29.14], [-9.25, 5.94, 27.68], [-11.36, 10.69, 26.76], [-9.39, 11.66, 42.36], [-11.39, 4.56, 43.03], [-11.38, 3.22, 40.97], [-9.38, 1.76, 40.88], [-9.38, 0.24, 38.9], [-11.38, 4.68, 38.93], [-11.39, 3.21, 36.94], [-9.38, 1.74, 36.94], [-9.38, 0.25, 34.97], [-11.39, 4.7, 34.97], [-11.39, 3.21, 32.99], [-9.38, 1.74, 32.99], [-9.4, 0.22, 31.04], [-11.4, 4.69, 30.99], [-11.37, 2.96, 29.16], [-9.32, 1.64, 29.05], [-9.19, 11.81, 27.19], [-11.4, 4.8, 27.54], [-1.38, 5.74, 42.36], [-3.38, 10.48, 43.03], [-3.38, 9.14, 40.97], [-1.38, 7.67, 40.88], [-1.37, 6.16, 38.9], [-3.38, 10.6, 38.93], [-3.38, 9.13, 36.94], [-1.38, 7.66, 36.94], [-1.38, 6.17, 34.97], [-3.38, 10.62, 34.97], [-3.38, 9.13, 32.99], [-1.38, 7.66, 32.99], [-1.37, 6.22, 30.94], [-3.38, 10.58, 31.01], [-3.38, 9.22, 28.91], [-1.39, 7.7, 28.87], [-1.34, 6.26, 26.81], [-3.38, 10.51, 26.8], [-1.38, 11.66, 42.36], [-3.38, 4.56, 43.03], [-3.38, 3.22, 40.97], [-1.38, 1.76, 40.88], [-1.37, 0.24, 38.9], [-3.38, 4.68, 38.93], [-3.38, 3.21, 36.94], [-1.38, 1.74, 36.94], [-1.38, 0.25, 34.97], [-3.38, 4.7, 34.97], [-3.38, 3.21, 32.99], [-1.38, 1.74, 32.99], [-1.39, 0.2, 31.08], [-3.36, 4.72, 31.03], [-3.38, 3.2, 29.08], [-1.43, 1.68, 29.14], [-1.46, 0.12, 27.25], [-3.46, 4.97, 27.29], [-5.38, 5.74, 42.36], [-7.38, 10.48, 43.03], [-7.38, 9.14, 40.97], [-5.38, 7.67, 40.88], [-5.38, 6.16, 38.9], [-7.38, 10.6, 38.93], [-7.38, 9.13, 36.94], [-5.38, 7.66, 36.94], [-5.38, 6.17, 34.97], [-7.38, 10.62, 34.97], [-7.38, 9.13, 32.99], [-5.38, 7.66, 32.99], [-5.37, 6.17, 31.02], [-7.37, 10.65, 31.08], [-7.33, 9.17, 29.13], [-5.35, 7.74, 29.13], [-5.62, 6.33, 27.16], [-7.31, 10.26, 26.99], [-5.38, 11.66, 42.36], [-7.38, 4.56, 43.03], [-7.38, 3.22, 40.97], [-5.38, 1.76, 40.88], [-5.38, 0.24, 38.9], [-7.38, 4.68, 38.93], [-7.38, 3.21, 36.94], [-5.38, 1.74, 36.94], [-5.38, 0.25, 34.97], [-7.38, 4.7, 34.97], [-7.38, 3.21, 32.99], [-5.38, 1.74, 32.99], [-5.35, 0.25, 31.04], [-7.38, 4.71, 31.05], [-7.38, 3.2, 29.09], [-5.37, 1.73, 29.04], [-5.39, 11.64, 27.5], [-7.37, 4.63, 27.15]], "largest_force_eV_per_A": 0.04}, "notes_on_the_results": {"warnings": ["ZnAl₂Te₄'s bare levels, and so the dipole, are those of its partly filled plane, and may be far from a real surface's. So may the line-up, where the crystals hardly bond."]}, "run_times": ["structure search with the learned potential PET-MAD and D3 (192 atoms): 449 s on 16 vCPUs (AMD EPYC).", "r²SCAN+rVV10 potentials and edges of a bulk crystal in our DFT code, 2 runs (2 to 7 atoms): 4 to 11 s each on 16 vCPUs (AMD EPYC, Intel Xeon).", "HSE06 band edges of a bulk crystal in our DFT code, 2 runs (2 to 7 atoms): 6 to 9 s each on 16 vCPUs (AMD EPYC).", "r²SCAN+rVV10 relaxation of a slab in our DFT code, 3 runs (84 to 192 atoms): 68 to 678 s each on 16 vCPUs (AMD EPYC).", "r²SCAN+rVV10 single point of a slab in our DFT code, 3 runs (84 to 192 atoms): 45 to 312 s each on 16 vCPUs (AMD EPYC, Intel Xeon)."]}